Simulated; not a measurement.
{"reaction": "HfHI3 + H2 → HfH2I2 + HI", "what": "Hydrogenolysis in the gas: one H of H2 takes the place of I on Hf, and that leaves with the other.", "about": "One reaction of two uncharged molecules in the gas. The first is a precursor for atomic layer or chemical vapour deposition, a fragment of one or the product of its earlier exchanges, and the other a co-reactant, etchant, by-product or radical that it may meet. Such reactions run where doses overlap, and are only analogues of those on a surface. The reaction was listed by rule, so the same pair may react faster in another way, and its molecules may never have been made. Each is taken as a monomer, though some, such as BH3 and many of Al's, dimerise. Formulas show which atoms are joined, and no multiple bonds.", "method": {"program": "PySCF 2.15.1, in Gaussian basis sets with density fitting. Elements beyond Kr have scalar-relativistic core potentials, and lighter ones no relativity.", "search": "The learned potential OrbMol-v2 searched each molecule's shapes, conformers and spins. It sought the path from random guesses with the bonds half made, and by drawing the free molecules together, and followed each saddle down on both sides. Isomers of one complex are taken to interconvert freely.", "structures": "The lowest few forms of each molecule and the lowest path's saddles were relaxed in ωB97X-D3(BJ), in def2-TZVP with def2-SVP on C and H. So were that path's intermediates, and the reactants' complex and the deepest one where the potential binds them by over 34 kJ/mol, in one whole spin. That functional also gave the harmonic vibrations (by finite differences), the dipoles, the Mayer bond orders and the Hirshfeld charges, whose free atoms are spherical, spin-restricted Hartree–Fock ones.", "energies": "Single points on those structures in def2-TZVPD, with no counterpoise correction. ωB97M-V is the main method, and each molecule has the spin that is lowest in it. Open shells are unrestricted, and so is a singlet saddle, pair's complex or molecule with a partly filled d shell, where ωB97X-D3(BJ) finds that lower. Those states were tested for stability only in that functional, from which the others start. The d⁰ molecules of Cr, Ru and Os were tested too, unless a doubt says otherwise, but are taken as open shells only where all four functionals prefer that by 8 kJ/mol or more, since exact exchange favours it. Other singlet molecules are restricted and untested. r²SCAN has no exact exchange, and usually puts barriers too low. Spin–orbit coupling is left out, but for the levels of free O, OH and halogen atoms, which are from separate first-order PBE0 runs in our DFT code.", "CCSD(T)": "On restricted Hartree–Fock orbitals with a frozen core, in def2-TZVPP, plus MP2's change on going to def2-QZVPP. It isn't extrapolated to a complete basis. Transition metals' outer s and p shells, and the d shells of Ga to Br and In to I, are correlated in these valence bases with no counterpoise correction, which overbinds their saddles and complexes (by up to 26 kJ/mol, or 39%, in a few tests in MP2).", "thermal_terms": "Ideal gases at 1 bar, of rigid rotors with unscaled harmonic vibrations, each in one conformer. The entropy of modes under about 100 cm⁻¹ is damped by Grimme's formula. All the methods share these terms.", "rates": "Transition-state theory from the free reactants over each saddle, with Eckart's tunnelling. That is in series with their meeting, as hard spheres 5 Å across, and with the products' parting, by detailed balance with such a meeting (or for a single product, with its falling apart at kT/h). They're forward rates, in the limit of high pressure, with any complex in a steady state. An error of 10 kJ/mol changes one eightfold at 300 °C. The shared entropies' error can be tenfold too, and isn't in the spread."}, "known_errors": ["Against measurements on small molecules, ωB97M-V missed three of our five marks. Its reaction enthalpies are off by 7 kJ/mol on average (8%) in 27 cases with no transition metal, which passed, and by 20 (24%) in 14 with one, which missed. Its 16 rates of abstraction are off threefold on average, which passed. Its 12 other rates are off twentyfold, and their changes between like cases by 106%, which missed. The worst are its only two of transition metals: Ti(NMe2)4 with NH3 is ten million times too slow, for no known reason, and Fe(CO)4 with H2, which changes spin, 20,000 times too fast. Its 20 activation energies are off by 7 kJ/mol (42%), which missed. In that order CCSD(T), which lacks that Ti case, is off by 6%, 16%, elevenfold, eightfold and 21%. Four more cases have no calculated rate. Nearly all the rates are of silanes and germanes, and none is of Mo, W, Ru, Rh or Ir, nor of an exchange between centres, a silylation, an addition to an oxo or a transfer of O.", "In 47 random cases with a rate, most of them small, a separate search from other random starts gave one over ten times higher in 1 (2%), by 300,000 times, and over ten times lower in 2.", "DFT refines only the potential's lowest saddle for a stage, unless that fails. "], "molecules": {"HfHI3": {"spin": "singlet", "reacting_bonds": ["Hf–I 2.64 Å, order 1.23"], "charges_e": ["Hf +0.46"], "dipole_D": 0.49, "symmetry_number": 3}, "H2": {"spin": "singlet", "reacting_bonds": ["H–H 0.76 Å, order 1.00"], "dipole_D": 0.0, "symmetry_number": 2}, "HfH2I2": {"spin": "singlet", "reacting_bonds": ["Hf–H 1.83 Å, order 0.98"], "charges_e": ["Hf +0.55"], "dipole_D": 0.27, "symmetry_number": 2}, "HI": {"spin": "singlet", "reacting_bonds": ["H–I 1.61 Å, order 0.99"], "dipole_D": 0.51, "symmetry_number": 1}}, "reaction_enthalpy_at_298_K_kJ_mol": {"ωB97M-V": 179.0, "PW6B95-D3(BJ)": 191.1, "PBE0-D3(BJ)": 187.9, "r²SCAN-D4": 193.3, "CCSD(T)": 193.2, "range": "14.3 kJ/mol, 8% of their mean size", "signs": "agree"}, "of_which_zero_point_kJ_mol": 1.4, "reaction_entropy_at_298_K_J_mol_K": 37.4, "ωB97M-V_reaction_free_energy_at_1_bar_kJ_mol": {"100 °C": 164.4, "200 °C": 160.0, "300 °C": 155.6, "400 °C": 151.2}, "paths": [{"whole_spin": "singlet", "tries": 64, "path": "The lowest found. A lower one may exist.", "stages": [{"no_barrier": "On the potential the free products can fall together into the reactants' complex with no barrier. ωB97X-D3(BJ) single points at 18 places on that approach, from +1 to -221 kJ/mol over those molecules in their lowest spins, show none over 4 kJ/mol, though one between two of them wouldn't show, and that functional and basis tend to bind more than ωB97M-V does."}]}], "rates": {"no_saddle": "The methods enter only by the reaction's free energy, so their agreement says nothing of the rate's error.", "°C": [100, 200, 300, 400], "log10_rate_constant_cm3_per_molecule_and_s": {"ωB97M-V": [-32.7, -27.3, -23.7, -21.3], "PW6B95-D3(BJ)": [-34.4, -28.6, -24.8, -22.2], "PBE0-D3(BJ)": [-33.9, -28.3, -24.6, -22.0], "r²SCAN-D4": [-34.7, -28.8, -25.0, -22.4], "CCSD(T)": [-34.7, -28.8, -25.0, -22.4], "range": [2.0, 1.5, 1.3, 1.1]}, "ωB97M-V_log10_chance_per_collision": [-23.9, -18.5, -15.0, -12.6], "ωB97M-V_limited_at_300_°C_by": "the products' parting, so this is only a ceiling, and the need to line up can make the real rate far lower"}, "run_times": ["search over shapes, conformers and spins, with the learned potential OrbMol-v2, 4 runs (2 to 5 atoms): 7 to 18 s each on 4 vCPUs (Intel Xeon).", "ωB97X-D3(BJ) relaxations and vibrations, and single points in four functionals, in PySCF, 2 runs (5 atoms): 145 to 166 s each on 8 vCPUs (AMD EPYC).", "ωB97X-D3(BJ) relaxations and vibrations, and single points in four functionals, in PySCF, 2 runs (2 atoms): 8 to 11 s each on 4 vCPUs (AMD EPYC).", "search for a reaction's path, with the learned potential OrbMol-v2 (7 atoms): 97 s on 16 vCPUs (AMD EPYC).", "ωB97X-D3(BJ) single points along a path, in PySCF (7 atoms): 177 s on 8 vCPUs (AMD EPYC).", "CCSD(T) in a triple-zeta basis, and MP2 in that and a quadruple-zeta one, in PySCF (5 atoms): 740 s on 16 vCPUs (AMD EPYC).", "CCSD(T) in a triple-zeta basis, and MP2 in that and a quadruple-zeta one, in PySCF, 2 runs (2 atoms): 4 to 5 s each on 4 vCPUs (AMD EPYC).", "CCSD(T) in a triple-zeta basis, and MP2 in that and a quadruple-zeta one, in PySCF (5 atoms): 219 s on 8 vCPUs (AMD EPYC)."]}